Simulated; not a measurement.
{"series": "OH replaced by Cl, on hydroxylated monoclinic ZrO₂(001), with 7.5 bridging OH per nm²", "what_changes": "the coverage", "about": "These values are gathered from the members' own records, and the series may have further members that aren't given here. A pair of members is compared in the methods that have both. The methods disagree on it if two put it in opposite orders, each by more than any stated margin, and it's otherwise too close to tell if one is within that margin. Signs are counted likewise. A percentage is null where the mean size is within the margin. Agreement between methods doesn't show that they're right.", "quantities": [{"quantity": "the mean energy of OH(surface) + HCl(g) → Cl(surface) + H₂O(g), in eV", "methods_and_checks": ["r²SCAN+rVV10, on the lowest structures that a search on learned potentials and DFT's relaxations found. A mean or a change counts from the starting surface. RPBE, rev-vdW-DF2 and HSE06 are single points on the r²SCAN+rVV10 structures and lattice, and of those only rev-vdW-DF2 has dispersion. The cell keeps the untreated lattice, so a modified layer can be strained. Energies have no zero-point, thermal or spin–orbit terms, and none is a barrier. These values haven't been checked against measurements."], "members": [{"member": "0.9 per nm², or 1/4 for each (1×1) cell of the unreconstructed face", "note": "The added atoms lie on the surface, and break none of its back bonds.", "r²SCAN+rVV10": -0.01, "RPBE": 0.04, "rev-vdW-DF2": 0.0, "HSE06": 0.0}, {"member": "1.9 per nm², or 1/2 for each (1×1) cell of the unreconstructed face", "note": "The added atoms lie on the surface, and break none of its back bonds.", "r²SCAN+rVV10": 0.0, "RPBE": 0.05, "rev-vdW-DF2": 0.01, "HSE06": 0.0}, {"member": "3.7 per nm², or 1 for each (1×1) cell of the unreconstructed face", "note": "The added atoms lie on the surface, and break none of its back bonds.", "r²SCAN+rVV10": -0.01, "RPBE": -0.06, "rev-vdW-DF2": -0.01, "HSE06": -0.04}, {"member": "5.6 per nm², or 3/2 for each (1×1) cell of the unreconstructed face", "note": "The added atoms lie on the surface, and break none of its back bonds. New bonds among the surface's own atoms: 1 Zr–O.", "r²SCAN+rVV10": 0.03, "RPBE": 0.12, "rev-vdW-DF2": 0.05, "HSE06": 0.08}, {"member": "7.5 per nm², or 2 for each (1×1) cell of the unreconstructed face", "note": "The added atoms lie on the surface, and break none of its back bonds. New bonds among the surface's own atoms: 2 Zr–O.", "r²SCAN+rVV10": 0.06, "RPBE": 0.22, "rev-vdW-DF2": 0.08, "HSE06": 0.13}], "agreement": {"margin": 0.03, "all methods": {"on_each_member's_sign": {"agree": 1, "disagree": 0, "too_close_to_tell": 4}, "on_each_pair's_order": {"agree": 5, "disagree": 0, "too_close_to_tell": 5}}, "RPBE against r²SCAN+rVV10": {"on_each_member's_sign": {"agree": 1, "disagree": 0, "too_close_to_tell": 4}, "on_each_pair's_order": {"agree": 5, "disagree": 0, "too_close_to_tell": 5}, "mean_difference": 0.06, "mean_absolute_difference_as_percent_of_the_mean_size": null, "mean_absolute_difference_in_changes_between_members_as_percent_of_their_mean_size": 255.6}, "rev-vdW-DF2 against r²SCAN+rVV10": {"on_each_member's_sign": {"agree": 1, "disagree": 0, "too_close_to_tell": 4}, "on_each_pair's_order": {"agree": 5, "disagree": 0, "too_close_to_tell": 5}, "mean_difference": 0.012, "mean_absolute_difference_as_percent_of_the_mean_size": null, "mean_absolute_difference_in_changes_between_members_as_percent_of_their_mean_size": 27.8}, "HSE06 against r²SCAN+rVV10": {"on_each_member's_sign": {"agree": 1, "disagree": 0, "too_close_to_tell": 4}, "on_each_pair's_order": {"agree": 5, "disagree": 0, "too_close_to_tell": 5}, "mean_difference": 0.02, "mean_absolute_difference_as_percent_of_the_mean_size": null, "mean_absolute_difference_in_changes_between_members_as_percent_of_their_mean_size": 138.9}}}, {"quantity": "the rise of the vacuum level over the slab's inside, in eV", "methods_and_checks": ["r²SCAN+rVV10, on the lowest structures that a search on learned potentials and DFT's relaxations found. A mean or a change counts from the starting surface. RPBE, rev-vdW-DF2 and HSE06 are single points on the r²SCAN+rVV10 structures and lattice, and of those only rev-vdW-DF2 has dispersion. The cell keeps the untreated lattice, so a modified layer can be strained. Energies have no zero-point, thermal or spin–orbit terms, and none is a barrier. These values haven't been checked against measurements."], "members": [{"member": "0.9 per nm², or 1/4 for each (1×1) cell of the unreconstructed face", "r²SCAN+rVV10": 0.33, "RPBE": 0.33, "rev-vdW-DF2": 0.32, "HSE06": 0.33}, {"member": "1.9 per nm², or 1/2 for each (1×1) cell of the unreconstructed face", "r²SCAN+rVV10": 0.65, "RPBE": 0.64, "rev-vdW-DF2": 0.62, "HSE06": 0.65}, {"member": "3.7 per nm², or 1 for each (1×1) cell of the unreconstructed face", "r²SCAN+rVV10": 0.84, "RPBE": 0.87, "rev-vdW-DF2": 0.79, "HSE06": 0.83}, {"member": "5.6 per nm², or 3/2 for each (1×1) cell of the unreconstructed face", "r²SCAN+rVV10": 0.96, "RPBE": 0.99, "rev-vdW-DF2": 0.9, "HSE06": 0.93}, {"member": "7.5 per nm², or 2 for each (1×1) cell of the unreconstructed face", "r²SCAN+rVV10": 1.01, "RPBE": 1.04, "rev-vdW-DF2": 0.96, "HSE06": 0.96}], "agreement": {"margin": 0.03, "all methods": {"on_each_member's_sign": {"agree": 5, "disagree": 0}, "on_each_pair's_order": {"agree": 9, "disagree": 0, "too_close_to_tell": 1}}, "RPBE against r²SCAN+rVV10": {"on_each_member's_sign": {"agree": 5, "disagree": 0}, "on_each_pair's_order": {"agree": 10, "disagree": 0}, "mean_difference": 0.016, "mean_absolute_difference_as_percent_of_the_mean_size": 2.6, "mean_absolute_difference_in_changes_between_members_as_percent_of_their_mean_size": 6.6}, "rev-vdW-DF2 against r²SCAN+rVV10": {"on_each_member's_sign": {"agree": 5, "disagree": 0}, "on_each_pair's_order": {"agree": 10, "disagree": 0}, "mean_difference": -0.04, "mean_absolute_difference_as_percent_of_the_mean_size": 5.3, "mean_absolute_difference_in_changes_between_members_as_percent_of_their_mean_size": 7.2}, "HSE06 against r²SCAN+rVV10": {"on_each_member's_sign": {"agree": 5, "disagree": 0}, "on_each_pair's_order": {"agree": 9, "disagree": 0, "too_close_to_tell": 1}, "mean_difference": -0.018, "mean_absolute_difference_as_percent_of_the_mean_size": 2.4, "mean_absolute_difference_in_changes_between_members_as_percent_of_their_mean_size": 7.8}}}, {"quantity": "the energy to take off ZrCl₄(g), in eV", "methods_and_checks": ["r²SCAN+rVV10. Each value is one local removal from the lowest structure that a search found, with ligands from within 5 Å. What stays behind was only relaxed, so a value is an upper bound, and can jump by several eV between members with the atom that was within reach and how well its hole heals. All the methods share those structures, so their agreement doesn't make such a jump a trend in etching. None has been checked against a measurement. RPBE, rev-vdW-DF2 and HSE06 are single points on the r²SCAN+rVV10 structures and lattice, and of those only rev-vdW-DF2 has dispersion. The cell keeps the untreated lattice, so a modified layer can be strained. Energies have no zero-point, thermal or spin–orbit terms, and none is a barrier."], "members": [{"member": "5.6 per nm², or 3/2 for each (1×1) cell of the unreconstructed face", "note": "Bonds cut: 5 Zr–O and 8 Zr–Cl. It had 1 of its 4 ligands, but by the net change it left 1 of those behind, and took 4 from other atoms.", "r²SCAN+rVV10": 3.96, "RPBE": 0.1, "rev-vdW-DF2": 3.24, "HSE06": 2.18}, {"member": "7.5 per nm², or 2 for each (1×1) cell of the unreconstructed face", "note": "Bonds cut: 4 Zr–O and 6 Zr–Cl. It had 2 of its 4 ligands, and took 2 from other atoms.", "r²SCAN+rVV10": 3.29, "RPBE": -1.27, "rev-vdW-DF2": 2.55, "HSE06": 1.21}], "agreement": {"margin": 0.03, "all methods": {"on_each_member's_sign": {"agree": 1, "disagree": 1}, "on_each_pair's_order": {"agree": 1, "disagree": 0}}, "RPBE against r²SCAN+rVV10": {"on_each_member's_sign": {"agree": 1, "disagree": 1}, "on_each_pair's_order": {"agree": 1, "disagree": 0}, "mean_difference": -4.21, "mean_absolute_difference_as_percent_of_the_mean_size": 116.1, "mean_absolute_difference_in_changes_between_members_as_percent_of_their_mean_size": 104.5}, "rev-vdW-DF2 against r²SCAN+rVV10": {"on_each_member's_sign": {"agree": 2, "disagree": 0}, "on_each_pair's_order": {"agree": 1, "disagree": 0}, "mean_difference": -0.73, "mean_absolute_difference_as_percent_of_the_mean_size": 20.1, "mean_absolute_difference_in_changes_between_members_as_percent_of_their_mean_size": 3.0}, "HSE06 against r²SCAN+rVV10": {"on_each_member's_sign": {"agree": 2, "disagree": 0}, "on_each_pair's_order": {"agree": 1, "disagree": 0}, "mean_difference": -1.93, "mean_absolute_difference_as_percent_of_the_mean_size": 53.2, "mean_absolute_difference_in_changes_between_members_as_percent_of_their_mean_size": 44.8}}}]}